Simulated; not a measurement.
{"reaction": "SiH(CH3)3 + HCl → SiHCl(CH3)2 + CH4", "what": "Protolysis in the gas: the Cl of HCl takes the place of CH3 on Si, and that leaves with its H.", "about": "One reaction of two uncharged molecules in the gas. The first is a precursor for atomic layer or chemical vapour deposition, a fragment of one or the product of its earlier exchanges, and the other a co-reactant, etchant, by-product or radical that it may meet. Such reactions run where doses overlap, and are only analogues of those on a surface. The reaction was listed by rule, so the same pair may react faster in another way, and its molecules may never have been made. Each is taken as a monomer, though some, such as BH3 and many of Al's, dimerise. Formulas show which atoms are joined, and no multiple bonds.", "method": {"program": "PySCF 2.15.1, in Gaussian basis sets with density fitting. Elements beyond Kr have scalar-relativistic core potentials, and lighter ones no relativity.", "search": "The learned potential OrbMol-v2 searched each molecule's shapes, conformers and spins. It sought the path from random guesses with the bonds half made, and by drawing the free molecules together, and followed each saddle down on both sides. Isomers of one complex are taken to interconvert freely.", "structures": "The lowest few forms of each molecule and the lowest path's saddles were relaxed in ωB97X-D3(BJ), in def2-TZVP with def2-SVP on C and H. So were that path's intermediates, and the reactants' complex and the deepest one where the potential binds them by over 34 kJ/mol, in one whole spin. That functional also gave the harmonic vibrations (by finite differences), the dipoles, the Mayer bond orders and the Hirshfeld charges, whose free atoms are spherical, spin-restricted Hartree–Fock ones.", "energies": "Single points on those structures in def2-TZVPD, with no counterpoise correction. ωB97M-V is the main method, and each molecule has the spin that is lowest in it. Open shells are unrestricted, and so is a singlet saddle, pair's complex or molecule with a partly filled d shell, where ωB97X-D3(BJ) finds that lower. Those states were tested for stability only in that functional, from which the others start. The d⁰ molecules of Cr, Ru and Os were tested too, unless a doubt says otherwise, but are taken as open shells only where all four functionals prefer that by 8 kJ/mol or more, since exact exchange favours it. Other singlet molecules are restricted and untested. r²SCAN has no exact exchange, and usually puts barriers too low. Spin–orbit coupling is left out, but for the levels of free O, OH and halogen atoms, which are from separate first-order PBE0 runs in our DFT code.", "CCSD(T)": "On restricted Hartree–Fock orbitals with a frozen core, in def2-TZVPP, plus MP2's change on going to def2-QZVPP. It isn't extrapolated to a complete basis. Transition metals' outer s and p shells, and the d shells of Ga to Br and In to I, are correlated in these valence bases with no counterpoise correction, which overbinds their saddles and complexes (by up to 26 kJ/mol, or 39%, in a few tests in MP2).", "thermal_terms": "Ideal gases at 1 bar, of rigid rotors with unscaled harmonic vibrations, each in one conformer. The entropy of modes under about 100 cm⁻¹ is damped by Grimme's formula. All the methods share these terms.", "rates": "Transition-state theory from the free reactants over each saddle, with Eckart's tunnelling. That is in series with their meeting, as hard spheres 5 Å across, and with the products' parting, by detailed balance with such a meeting (or for a single product, with its falling apart at kT/h). They're forward rates, in the limit of high pressure, with any complex in a steady state. An error of 10 kJ/mol changes one eightfold at 300 °C. The shared entropies' error can be tenfold too, and isn't in the spread."}, "known_errors": ["Against measurements on small molecules, ωB97M-V missed three of our five marks. Its reaction enthalpies are off by 7 kJ/mol on average (8%) in 27 cases with no transition metal, which passed, and by 20 (24%) in 14 with one, which missed. Its 16 rates of abstraction are off threefold on average, which passed. Its 12 other rates are off twentyfold, and their changes between like cases by 106%, which missed. The worst are its only two of transition metals: Ti(NMe2)4 with NH3 is ten million times too slow, for no known reason, and Fe(CO)4 with H2, which changes spin, 20,000 times too fast. Its 20 activation energies are off by 7 kJ/mol (42%), which missed. In that order CCSD(T), which lacks that Ti case, is off by 6%, 16%, elevenfold, eightfold and 21%. Four more cases have no calculated rate. Nearly all the rates are of silanes and germanes, and none is of Mo, W, Ru, Rh or Ir, nor of an exchange between centres, a silylation, an addition to an oxo or a transfer of O.", "In 47 random cases with a rate, most of them small, a separate search from other random starts gave one over ten times higher in 1 (2%), by 300,000 times, and over ten times lower in 2.", "DFT refines only the potential's lowest saddle for a stage, unless that fails. "], "molecules": {"SiH(CH3)3": {"spin": "singlet", "reacting_bonds": ["Si–C 1.87 Å, order 1.11"], "charges_e": ["Si +0.36"], "dipole_D": 0.64, "symmetry_number": 3}, "HCl": {"spin": "singlet", "reacting_bonds": ["H–Cl 1.28 Å, order 0.99"], "dipole_D": 1.26, "symmetry_number": 1}, "SiHCl(CH3)2": {"spin": "singlet", "reacting_bonds": ["Si–Cl 2.07 Å, order 1.10"], "charges_e": ["Si +0.37"], "dipole_D": 2.2, "symmetry_number": 1}, "CH4": {"spin": "singlet", "reacting_bonds": ["H–C 1.10 Å, order 1.00"], "dipole_D": 0.0, "symmetry_number": 12}}, "reaction_enthalpy_at_298_K_kJ_mol": {"ωB97M-V": -107.8, "PW6B95-D3(BJ)": -111.6, "PBE0-D3(BJ)": -107.1, "r²SCAN-D4": -111.1, "CCSD(T)": -105.9, "range": "5.7 kJ/mol, 5% of their mean size", "signs": "agree"}, "of_which_zero_point_kJ_mol": 8.0, "reaction_entropy_at_298_K_J_mol_K": 3.8, "ωB97M-V_reaction_free_energy_at_1_bar_kJ_mol": {"100 °C": -109.2, "200 °C": -109.3, "300 °C": -109.3, "400 °C": -109.1}, "paths": [{"whole_spin": "singlet", "tries": 128, "path": "The lowest found. A lower one may exist.", "stages": [{"saddle_between": "the reactants' complex and the products' complex, by descents on the potential, whose saddle is like this one", "imaginary_mode_cm-1": "451i", "enthalpy_over_the_free_reactants_at_298_K_kJ_mol": {"ωB97M-V": 145.4, "PW6B95-D3(BJ)": 140.9, "PBE0-D3(BJ)": 133.0, "r²SCAN-D4": 130.1, "CCSD(T)": 157.7, "range": "27.6 kJ/mol, 20% of their mean size", "signs": "agree"}, "of_which_zero_point_kJ_mol": 7.1, "entropy_at_298_K_J_mol_K": -137.8, "parting": ["Si–C 2.16 Å, order 0.59", "H–Cl 1.78 Å, order 0.33"], "forming": ["Si–Cl 2.74 Å, order 0.33", "H–C 1.24 Å, order 0.52"], "other_bonds_between_the_two": ["Si–H 1.83 Å, order 0.17"], "charge_on_the_first_reactants_atoms_e": 0.31, "structure_Å": "C 0.00 0.00 0.00; H -0.79 -0.51 0.58; H 0.07 1.03 0.36; H 0.94 -0.55 0.15; Si 0.51 0.54 -2.03; H 1.74 1.13 -1.41; C 1.10 -0.87 -3.07; H 1.11 -1.80 -2.48; H 0.42 -1.03 -3.92; H 2.12 -0.66 -3.42; C -0.46 1.97 -2.70; H -1.05 1.67 -3.57; H 0.24 2.79 -2.97; H -1.16 2.35 -1.94; Cl -1.90 -0.75 -2.21; H -0.73 -0.28 -0.96"}]}], "rates": {"°C": [100, 200, 300, 400], "log10_rate_constant_cm3_per_molecule_and_s": {"ωB97M-V": [-33.9, -29.5, -26.6, -24.5], "PW6B95-D3(BJ)": [-33.3, -29.0, -26.2, -24.2], "PBE0-D3(BJ)": [-32.2, -28.1, -25.5, -23.6], "r²SCAN-D4": [-31.8, -27.8, -25.2, -23.4], "CCSD(T)": [-35.7, -30.9, -27.7, -25.5], "range": [3.9, 3.1, 2.5, 2.1]}, "ωB97M-V_log10_chance_per_collision": [-24.6, -20.2, -17.3, -15.3], "ωB97M-V_limited_at_300_°C_by": "a saddle", "ωB97M-V_tunnelling_factor_at_the_highest_saddle": [1.1, 1.1, 1.1, 1.0]}, "run_times": ["search over shapes, conformers and spins, with the learned potential OrbMol-v2, 4 runs (2 to 14 atoms): 9 to 18 s each on 4 vCPUs (AMD EPYC, Intel Xeon).", "ωB97X-D3(BJ) relaxations and vibrations, and single points in four functionals, in PySCF, 4 runs (2 to 14 atoms): 8 to 248 s each on 4 vCPUs (AMD EPYC).", "search for a reaction's path, with the learned potential OrbMol-v2, 2 runs (16 atoms): 190 to 362 s each on 16 vCPUs (AMD EPYC, Intel Xeon).", "ωB97X-D3(BJ) saddle search and vibrations, and single points in four functionals, in PySCF (16 atoms): 522 s on 8 vCPUs (AMD EPYC).", "CCSD(T) in a triple-zeta basis, and MP2 in that and a quadruple-zeta one, in PySCF (16 atoms): 933 s on 16 vCPUs (AMD EPYC).", "CCSD(T) in a triple-zeta basis, and MP2 in that and a quadruple-zeta one, in PySCF, 2 runs (11 to 14 atoms): 328 to 525 s each on 8 vCPUs (AMD EPYC, Intel Xeon).", "CCSD(T) in a triple-zeta basis, and MP2 in that and a quadruple-zeta one, in PySCF, 2 runs (2 to 5 atoms): 4 to 7 s each on 4 vCPUs (AMD EPYC)."]}